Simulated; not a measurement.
{"film": "amorphous Ga–Zn oxide (Ga:Zn = 2:1)", "defect": "one F in place of an O", "series": "F atoms in place of O in amorphous Ga–Zn oxide (Ga:Zn = 2:1), from site to site", "method": "Plane-wave PAW DFT in our DFT code, at the one k-point (¼, ¼, ¼) and at the film's own fixed lattice. r²SCAN found the structures, with the middle of a smooth cutoff at 330 eV in the searches and then at 540 eV. HSE06, DD-PBE0 and HISS are single points at those structures, at 510 eV. DD-PBE0 has 1/ε∞ = 0.313 of exact exchange, by the film's calculated ε∞, and HISS is a double range-separated hybrid. An even number of electrons was relaxed without spin, and then tested for a lower magnetic state in r²SCAN, but not in the hybrids. \"HSE06, relaxed\" is no single point, but has each structure converged again in HSE06. At each charge DFT relaxed starting structures about the site. Where a first round of those gave a form of the wanted sort, with an even number of electrons, a learned potential proposed more. The lowest form of that sort was taken, which needn't be the lowest in the cell. Where hops were searched, it then settled, step by step, into any lower minimum that it reaches with its charge kept, either over less than 0.2 eV or, if that minimum is no hop away, by a way no higher than its lowest hop. The film wasn't annealed about it. At +1 it's the ion F⁻ at the chosen O's site, or within 2.5 Å of it. At −1, r²SCAN searched for a form that traps two further electrons on metals, of which one lies within 4.2 Å of that site or of the ion. Where there is none, or the level (+1/−1) lies over the conduction edge, it's a shallow donor as far as this search shows, and any such trap is at most metastable. Its starts had the ion at or beside its site, so that form and level are for an ion that has had no time to diffuse away. Parting into a neutral vacancy and a distant ion is often lower, and is estimated apart, where both were calculated. That adds the vacancy's formation energy to that of the added ion that is its cell's lowest in r²SCAN, with no interaction or barrier. Charge 0 wasn't searched, since all three traps of one electron that we tested gave it to the band in a larger cell. A hop moves the defect by over 1.5 Å, or changes which anions are bonded to each other. It keeps its charge all the way, and in r²SCAN has a barrier back of at least 0.15 eV. Ways on which the charge leaves for a band weren't aimed at, and don't count. A move of under 2.5 Å counts only if the ion both loses a metal and gains one. Changing places with an O was hardly searched. A hop may only cross the void that it's in, and leaving that can take several times as much, so the lowest doesn't show how mobile it is. Its hops were aimed at places between the film's atoms. Most leave its own site vacant, though an O may move in. Those by way of a second vacancy, which may be far lower, weren't searched. A hop's barrier is r²SCAN's highest saddle over the start, with no zero-point energy or correction for images. Where it has several, those within 0.1 eV of that one were tested too, and some lower ones, as where its prefactor is large. Its rate adds the waiting time over any of them that lengthens the wait by a quarter or more in some method. An untested one may still be the slowest. A rate is along that one way, and counts no time in any minimum but the start. A hop's end may fall further. A single hop may be undone, so these aren't the activation energies of diffusion. Climbing-image nudged elastic bands (NEBs) ran towards the likeliest neighbouring minima. A saddle was sought at each hump, and any that converged was relaxed down both sides, until saddles, or NEBs with no hump, joined the two ends, or a few rounds had run. The lowest hops found are given, with each sort of end in turn. Rates are from harmonic transition-state theory with quantum modes and no thermal expansion, times Skodje and Truhlar's tunnelling factor for a parabolic barrier. A prefactor is one saddle's rate divided by exp(−barrier/kT), so it includes the zero-point energy, which the barrier leaves out. Every method's rate has r²SCAN's prefactor, in which any other mode within 15 cm⁻¹ of zero counts as 15. The modes are the whole cell's, at the lower cutoff. Structures and charges are r²SCAN's. A way that was still unjoined after a few rounds of NEBs was dropped, unless those put it under every joined hop, in which case more were run. In, Ga and Zn count as bonded to O, F or N within 2.65, 2.35 and 2.5 Å, and to Cl within 0.35 more. Two anions are bonded within 2.1 Å, or 2.3 with Cl. A metal's count of O leaves out an added O₂. Its bond to O is broken or made if it passes that length by 0.15 Å on both sides.", "film's_making": "The film is modelled by 8 cubic, periodic and stoichiometric cells of 168 atoms, with no surface and no hydrogen of their own. A learned potential cooled each from a melt, at 10 K/ps from 1,900 to 700 K, at no pressure. r²SCAN relaxed the cells to zero pressure, though a cube keeps a shear stress of about 1 GPa, and aged them: it put a vacancy (neutral, and +2) or a proton at each O, or a hydride beside each metal atom, relaxed, undid that and relaxed again, and kept any form that was over 0.04 eV lower with no O–O or metal–metal bond. A wider search can still find lower ones. A sputtered or ALD film isn't made so, and its structure may differ.", "known_errors": "At 14 sites of seven such defects in two compositions, r²SCAN's search was repeated with about twice the starts and paths. Two, of F and Cl in an O's place, found lower starts and hadn't ended. Of the others' 14 lowest barriers, eight stayed within 0.05 eV, and six fell, by 3 to 23%, so a lower hop is often missed. Converged again in cells four times as large, in r²SCAN at the lower cutoff, 13 barriers moved by 0.06 eV (root mean square; 4% of their mean), and one of them by about 20%. Another, which moves 26 atoms, didn't converge there. At the same structures, 94 r²SCAN barriers, none of them O₂'s, differed in VASP by 0.05 eV (root mean square; 4% of their mean), and the oxide ion's by 9%. Against the RPA at the same structures, 131 barriers of F, Cl, N₂ and the oxide ion differed by 8% in r²SCAN, 4% in HSE06, 5% in DD-PBE0 and 14% in HISS (root mean squares, over their mean of 1.3 eV). These defects' prefactors weren't tested, and nor was the harmonic approximation.", "lab_check": "We know of no measured barrier or rate that is surely this defect's, so these values are unchecked.", "cell": {"atoms": "Ga48 Zn24 O96", "side_Å": 12.9, "film's_density_g/cm³": 5.08}, "site": "cell 7, site 112 (Ga2Zn), an O that was chosen at random, apart from its cell's others", "charges": [{"charge": "+1", "start": {"it_is": "a fluoride ion", "its_anions": [{"atom": "F", "its_metals_(and_how_many_O_each_has)": "Ga at 1.87 Å (4 O), Zn at 1.98 Å (3 O)", "Bader_charge_e": -0.78}]}, "search": "36 relaxations at neighbouring places, 25 NEBs and 29 saddles, some of which may be the same", "hops": [{"hop": "F moves to another place", "its_move_Å": 3.56, "its_metals": {"kept": "none", "lost": "GaZn", "gained": "GaZn"}, "from_its_site_at_the_start_and_the_end_Å": [0.4, 3.8], "an_O_ends_within_1_Å_of_where_it_was": true, "saddles_on_the_way": 2, "film's_change": {"furthest_move": "F by 3.56 Å", "move_over_0.5_Å": "1 F, 3 O, 1 Zn and 1 Ga", "bonds_broken": "1 Ga–O", "bonds_made": "1 Zn–O"}, "saddle": {"its_unstable_mode_moves_most": "F", "its_anions": [{"atom": "F", "its_metals_(and_how_many_O_each_has)": "Ga at 1.88 Å (4 O)", "Bader_charge_e": -0.79}], "atoms_within_3.5_Å_of_the_moving_F_xyz": "F 0.00 0.00 0.00; Ga -0.92 -1.36 -0.91; O -2.24 0.00 -1.12; O 0.73 -2.09 -1.45; Ga -1.44 1.60 -1.72; O 0.49 2.36 1.47; O 1.06 -2.15 1.57; Zn 1.69 1.46 -1.83; O 0.07 1.20 -2.70; O -1.55 -2.46 0.57; Zn -2.92 0.37 0.59; Ga -0.65 -2.20 2.20; O -1.26 3.04 -0.62", "imaginary_wavenumber_cm⁻¹": 92}, "end": {"it_is": "a fluoride ion", "its_anions": [{"atom": "F", "its_metals_(and_how_many_O_each_has)": "Zn at 1.98 Å (3 O), Ga at 2.16 Å (4 O)", "Bader_charge_e": -0.79}]}, "end_over_the_start_eV": {"r²SCAN": 1.14, "HSE06": 1.11, "DD-PBE0": 1.17, "HISS": 1.23}, "barrier_eV": {"r²SCAN": 1.7, "HSE06": 1.75, "DD-PBE0": 1.82, "HISS": 1.91, "HSE06, relaxed": 1.75}, "barrier's_range_across_methods": {"eV": 0.21, "percent_of_their_mean": 12}, "zero-point_change_eV": -0.06, "rates": {"100 °C": {"prefactor_THz": 230.0, "log10_of_the_rate_per_second": {"r²SCAN": -8.7, "HSE06": -9.3, "DD-PBE0": -10.2, "HISS": -11.5, "HSE06, relaxed": -9.3}, "range_in_decades": 2.8}, "250 °C": {"prefactor_THz": 190.0, "log10_of_the_rate_per_second": {"r²SCAN": -2.1, "HSE06": -2.6, "DD-PBE0": -3.2, "HISS": -4.1, "HSE06, relaxed": -2.6}, "range_in_decades": 2.0}, "400 °C": {"prefactor_THz": 180.0, "log10_of_the_rate_per_second": {"r²SCAN": 1.5, "HSE06": 1.2, "DD-PBE0": 0.6, "HISS": -0.1, "HSE06, relaxed": 1.2}, "range_in_decades": 1.6}}, "notes": ["At the end, relaxing in HSE06 led to another structure, with a move of 0.7 Å, so that has no value."]}], "barriers_of_the_other_hops_that_were_found,_in_r²SCAN_at_the_lower_cutoff_eV": [1.76, 1.77, 1.95, 2.1, 2.15, 3.18, 3.79], "notes": ["While its hops were searched, it settled 0.36 eV under the first search's lowest form, in r²SCAN, and they start from there."]}], "note_on_the_runs": "A run of rough relaxations has up to four, with the time of all and the steps of the longest.", "run_times": ["rough r²SCAN relaxations of a search, in our DFT code, 10 runs (168 atoms): 320 to 994 s each on 4 vCPUs (AMD EPYC, AMD EPYC 9755, Intel Xeon).", "rough r²SCAN bands, with their saddles and descents, in our DFT code, 25 runs (168 atoms): 370 to 6,200 s each on 4 vCPUs (AMD EPYC, AMD EPYC 9755, Intel Xeon).", "r²SCAN saddle search and single point, in our DFT code (168 atoms): 287 s on 8 vCPUs (AMD EPYC 9755).", "single points in HSE06, DD-PBE0, HISS, with the search for lower states, in our DFT code, 2 runs (168 atoms): 39 to 42 s each on one H100.", "HSE06 saddle search and single point, in our DFT code (168 atoms): 30 s on one H100.", "r²SCAN relaxation and single point, in our DFT code (168 atoms): 278 s on 8 vCPUs (AMD EPYC 9755).", "HSE06 relaxation and single point, in our DFT code (168 atoms): 26 s on one H100.", "the whole cell's rough r²SCAN force constants, by finite differences, in our DFT code, 3 runs (168 atoms): 196 to 224 s each on one H100.", "single points in r²SCAN, HSE06, DD-PBE0, HISS, with the search for lower states, in our DFT code, 2 runs (168 atoms): 39 to 56 s each on one H100."]}